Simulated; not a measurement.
{"subject": "Diffusion of O along the (21-31) twin boundary of Ru (hcp)", "series": ["Solutes and the host's own atoms diffusing along the (21-31) twin boundary of Ru (hcp), in which the moving element changes", "Diffusion of O along grain boundaries of Ru (hcp), in which the boundary changes", "Diffusion of O along the (21-31) twin boundary of metals, in which the host changes"], "method": "Plane-wave PAW r²SCAN, at a cutoff of 540 eV, with no spin–orbit coupling, zero-point energy, tunnelling or entropy. The periodic cell has 168 sites and one defect, 8.9 Å from its images. Its size is fixed, as are the atoms at its second boundary, 12.4 Å away. The perfect crystal's cell has 96 sites, and meshes that are about as dense. A learned potential proposed the defect's forms and the hops between them, some of several atoms at once, within about 4.5 Å of the boundary. An optimiser of ours then relaxed on r²SCAN's forces the forms that might be lowest, and the forms and saddles of the lowest routes, aiming at 0.03 eV/Å, on 4 k-points and with a Gaussian smearing of 0.25 eV. Those runs had no spin. Hops in which atoms pass from site to site in a ring round the cell were left out. Each relaxed hop was traced from end to end, in steps that move no atom by more than about 1 Å, so a short one may have no points but its ends and its top. No frequencies were calculated. Each energy is a single point on 25 k-points, with a search for lower electronic states, extrapolated from a smearing of 0.15 eV. There the program solves a few k-points and interpolates to the rest, and the search's trials take a coarser mesh. The other methods are such single points on r²SCAN's deciding structures, on 25 k-points, scaled to their own volume of Ru: PBEsol (510 eV, lengths × 0.9954) and RPBE (510 eV, lengths × 1.0116). Lengths, charges and moments are r²SCAN's. A route is a chain of hops that carries O on without end, at least partly along the named direction, and its migration barrier is its highest point over that defect's lowest form. Each activation energy counts from the lowest state in its own cell, so where the boundary binds the mover it can have a higher one than the crystal and still carry more. An activation energy adds the cost of forming that defect from the lowest state of O in the same cell, with the host's atoms taken from or given to the perfect crystal. O was made to travel only as an interstitial.", "known_errors": "In random cases without a gap, a second search, twice as hard and on another potential, changed the easiest direction's value by 0.03 eV on average (2% of the mean value), and by over 0.1 eV in 4 of 32, and the other direction's by 0.02 eV on average (1% of the mean value), and by over 0.1 eV in 3 of 32. In tests, mostly of metals' grain boundaries, a new search in a cell of about twice the area changed the easiest direction's value by 0.15 eV on average (8% of the mean value), and by over 0.1 eV in 7 of 12, and the other direction's by 0.13 eV on average (6% of the mean value), and by over 0.1 eV in 3 of 11. One ordered boundary or interface at 0 K isn't a real one, which is more disordered and has many routes.", "lab_check": "This sort missed its lab check, of activation energies in metals. Differences between guests in one metal were off by 0.41 eV, or 148% of their measured size. Differences between metals' self-diffusion were off by 0.50 eV, or 54% of their measured size. Most guests' measurements are of the triple product, which includes segregation, and were compared with the route's top over the guest in the perfect crystal. The median of three of our higher-energy boundaries stood for a polycrystal. Each was taken in its easiest direction, though a real polycrystal needs the harder ones too.", "clean_boundary": {"method": "r²SCAN", "crystal": "hcp", "disorientation_deg": 31.92, "energy_J_m2": 1.965, "excess_volume_A": 0.3, "work_of_separation_J_m2": 5.08, "roomiest_hole_radius_A": 2.09, "roomiest_hole_radius_in_the_bulk_A": 1.89, "repeat_in_coincidence_cells": 1, "found_by": "A search of 1,665 trials on interatomic potentials, ranked by the learned PET-MAD, varied the grains' slide, the boundary's number of atoms and its repeat, at the crystal's composition. r²SCAN relaxed the lowest candidates, and this is the lowest of those that ended soundly, or the simplest that ties with it."}, "in_the_perfect_crystal": [{"defect": "O on a site", "searched": {"PET-MAD": {"starts": 5, "forms": 1}, "r²SCAN": {"forms": 1}}, "forms": [{"form": "A", "O": {"neighbours_A": {"Ru": [1.97, 1.97, 1.97]}, "next_atom_beyond_those_A": 2.92, "Voronoi_volume_A3": 13.0, "from_the_nearest_Ru_site_A": 1.0, "Bader_charge_e": -0.89}, "over_the_lowest_form_eV": {"r²SCAN": 0.0}}], "lowest_form_over_the_lowest_state_of_O_here_eV": {"r²SCAN": 0.29, "PBEsol": 0.32, "RPBE": 0.17}}, {"defect": "O as an interstitial", "searched": {"PET-MAD": {"starts": 23, "forms": 2, "paths": 17}, "r²SCAN": {"forms": 2, "paths": 1, "further_tops_looked_at": 1}}, "forms": [{"form": "A", "O": {"neighbours_A": {"Ru": [1.87, 1.9, 1.91, 1.91]}, "next_atom_beyond_those_A": 2.8, "Voronoi_volume_A3": 9.8, "Bader_charge_e": -0.98}, "over_the_lowest_form_eV": {"r²SCAN": 0.0}}, {"form": "B", "O": {"neighbours_A": {"Ru": [1.97, 1.97, 1.97, 2.15, 2.15, 2.15]}, "next_atom_beyond_those_A": 3.27, "Voronoi_volume_A3": 8.8, "Bader_charge_e": -1.05}, "over_the_lowest_form_eV": {"r²SCAN": 0.46}}], "lowest_form_over_the_lowest_state_of_O_here_eV": {"r²SCAN": 0.0, "PBEsol": 0.0, "RPBE": 0.0}, "main_hops": [{"hop": 1, "between_forms": ["B", "B"], "atoms_that_move_A": [["O", 2.13]], "O_at_the_top": {"neighbours_A": {"Ru": [1.84, 1.84, 1.84]}, "next_atom_beyond_those_A": 2.68, "Voronoi_volume_A3": 9.6, "Bader_charge_e": -0.95}, "top_over_its_two_ends_eV": {"r²SCAN": [0.67, 0.67]}, "top_over_the_lowest_form_eV": {"r²SCAN": 1.13}}], "lowest_route_in_any_direction": {"hops_in_a_repeat": 2, "repeat_A": 4.26, "highest_hop": 1, "migration_barrier_eV": {"r²SCAN": 1.13, "PBEsol": 1.04, "RPBE": 0.99}}}], "at_the_boundary": [{"defect": "O on a site", "searched": {"PET-MAD": {"starts": 36, "forms": 22}, "r²SCAN": {"forms": 3}}, "forms": [{"form": "A", "O": {"height_A": 0.67, "neighbours_A": {"Ru": [2.03, 2.04, 2.06, 2.07]}, "next_atom_beyond_those_A": 2.87, "Voronoi_volume_A3": 13.0, "from_the_nearest_Ru_site_A": 1.43, "Bader_charge_e": -0.96}, "over_the_lowest_form_eV": {"r²SCAN": 0.0}}], "lowest_form_over_the_lowest_state_of_O_here_eV": {"r²SCAN": 0.59, "PBEsol": 0.65, "RPBE": 0.53}}, {"defect": "O as an interstitial", "searched": {"PET-MAD": {"starts": 134, "forms": 67, "paths": 461}, "r²SCAN": {"forms": 13, "paths": 8, "further_tops_looked_at": 19}}, "forms": [{"form": "A", "O": {"height_A": 0.08, "neighbours_A": {"Ru": [1.97, 1.99, 1.99, 2.07]}, "next_atom_beyond_those_A": 2.64, "Voronoi_volume_A3": 10.9, "Bader_charge_e": -0.98}, "over_the_lowest_form_eV": {"r²SCAN": 0.0}}, {"form": "B", "O": {"height_A": 0.2, "neighbours_A": {"Ru": [2.09, 2.09, 2.12, 2.12, 2.26, 2.44]}, "next_atom_beyond_those_A": 2.81, "Voronoi_volume_A3": 10.9, "Bader_charge_e": -0.99}, "over_the_lowest_form_eV": {"r²SCAN": 0.28}}, {"form": "C", "O": {"height_A": 0.54, "neighbours_A": {"Ru": [2.07, 2.08, 2.1, 2.14, 2.23]}, "next_atom_beyond_those_A": 2.69, "Voronoi_volume_A3": 10.8, "Bader_charge_e": -1.0}, "over_the_lowest_form_eV": {"r²SCAN": 0.38}}, {"form": "D", "O": {"height_A": 0.28, "neighbours_A": {"Ru": [2.01, 2.06, 2.07, 2.21, 2.34]}, "next_atom_beyond_those_A": 2.55, "Voronoi_volume_A3": 10.7, "Bader_charge_e": -0.99}, "over_the_lowest_form_eV": {"r²SCAN": 0.49}}, {"form": "E", "O": {"height_A": 0.91, "neighbours_A": {"Ru": [1.93, 1.98, 2.04, 2.05, 2.15]}, "next_atom_beyond_those_A": 3.26, "Voronoi_volume_A3": 10.6, "Bader_charge_e": -1.02}, "over_the_lowest_form_eV": {"r²SCAN": 0.75}}, {"form": "F", "O": {"height_A": 0.57, "neighbours_A": {"Ru": [1.95, 1.95, 2.01, 2.07]}, "next_atom_beyond_those_A": 2.5, "Voronoi_volume_A3": 10.4, "Bader_charge_e": -0.97}, "over_the_lowest_form_eV": {"r²SCAN": 0.76}}, {"form": "G", "O": {"height_A": 0.09, "neighbours_A": {"Ru": [1.95, 1.99, 2.0, 2.06, 2.07]}, "next_atom_beyond_those_A": 3.05, "Voronoi_volume_A3": 10.3, "Bader_charge_e": -1.01}, "over_the_lowest_form_eV": {"r²SCAN": 0.95}}], "lowest_form_over_the_lowest_state_of_O_here_eV": {"r²SCAN": 0.0, "PBEsol": 0.0, "RPBE": 0.0}, "main_hops": [{"hop": 1, "between_forms": ["C", "B"], "atoms_that_move_A": [["O", 1.09]], "O_at_the_top": {"height_A": 0.54, "neighbours_A": {"Ru": [1.96, 2.01, 2.03]}, "next_atom_beyond_those_A": 2.53, "Voronoi_volume_A3": 11.4, "Bader_charge_e": -0.96}, "top_over_its_two_ends_eV": {"r²SCAN": [0.13, 0.23]}, "top_over_the_lowest_form_eV": {"r²SCAN": 0.51}}, {"hop": 2, "between_forms": ["A", "D"], "atoms_that_move_A": [["O", 1.08]], "O_at_the_top": {"height_A": 0.19, "neighbours_A": {"Ru": [1.97, 2.06, 2.08, 2.21]}, "next_atom_beyond_those_A": 2.53, "Voronoi_volume_A3": 10.7, "Bader_charge_e": -0.98}, "top_over_its_two_ends_eV": {"r²SCAN": [0.55, 0.05]}, "top_over_the_lowest_form_eV": {"r²SCAN": 0.55}}, {"hop": 3, "between_forms": ["B", "D"], "atoms_that_move_A": [["O", 1.42]], "O_at_the_top": {"height_A": 0.02, "neighbours_A": {"Ru": [2.03, 2.07, 2.19, 2.23, 2.31, 2.47]}, "next_atom_beyond_those_A": 2.67, "Voronoi_volume_A3": 10.9, "Bader_charge_e": -1.0}, "top_over_its_two_ends_eV": {"r²SCAN": [0.3, 0.09]}, "top_over_the_lowest_form_eV": {"r²SCAN": 0.58}}, {"hop": 4, "between_forms": ["A", "C"], "atoms_that_move_A": [["O", 2.45]], "O_at_the_top": {"height_A": 0.15, "neighbours_A": {"Ru": [1.95, 2.02, 2.04, 2.08]}, "next_atom_beyond_those_A": 2.66, "Voronoi_volume_A3": 11.2, "Bader_charge_e": -1.0}, "top_over_its_two_ends_eV": {"r²SCAN": [0.6, 0.23]}, "top_over_the_lowest_form_eV": {"r²SCAN": 0.6}}, {"hop": 5, "between_forms": ["E", "A"], "atoms_that_move_A": [["O", 1.4]], "O_at_the_top": {"height_A": 0.53, "neighbours_A": {"Ru": [1.93, 1.96, 2.0, 2.28]}, "next_atom_beyond_those_A": 2.59, "Voronoi_volume_A3": 11.3, "Bader_charge_e": -1.0}, "top_over_its_two_ends_eV": {"r²SCAN": [0.27, 1.02]}, "top_over_the_lowest_form_eV": {"r²SCAN": 1.02}}, {"hop": 6, "between_forms": ["G", "F"], "atoms_that_move_A": [["O", 1.73]], "O_at_the_top": {"height_A": 0.43, "neighbours_A": {"Ru": [1.97, 2.03, 2.05, 2.12]}, "next_atom_beyond_those_A": 2.51, "Voronoi_volume_A3": 10.9, "Bader_charge_e": -1.0}, "top_over_its_two_ends_eV": {"r²SCAN": [0.4, 0.58]}, "top_over_the_lowest_form_eV": {"r²SCAN": 1.35}}, {"hop": 7, "between_forms": ["E", "F"], "atoms_that_move_A": [["O", 1.47]], "O_at_the_top": {"height_A": 0.75, "neighbours_A": {"Ru": [1.9, 1.94, 1.96]}, "next_atom_beyond_those_A": 2.38, "Voronoi_volume_A3": 10.9, "Bader_charge_e": -0.99}, "top_over_its_two_ends_eV": {"r²SCAN": [0.75, 0.73]}, "top_over_the_lowest_form_eV": {"r²SCAN": 1.5}}, {"hop": 8, "between_forms": ["G", "B"], "atoms_that_move_A": [["O", 1.93]], "O_at_the_top": {"height_A": 0.36, "neighbours_A": {"Ru": [1.96, 1.97, 2.0, 2.09, 2.21]}, "next_atom_beyond_those_A": 2.6, "Voronoi_volume_A3": 10.3, "Bader_charge_e": -1.02}, "top_over_its_two_ends_eV": {"r²SCAN": [0.76, 1.43]}, "top_over_the_lowest_form_eV": {"r²SCAN": 1.71}}], "lowest_route_along_[-12-1-3]": {"hops_in_a_repeat": 4, "repeat_A": {"[-12-1-3]": 5.05, "normal to [-12-1-3]": 0.0}, "highest_hop": 4, "migration_barrier_eV": {"r²SCAN": 0.6, "PBEsol": 0.58, "RPBE": 0.56}}, "lowest_route_along_the_normal_to_[-12-1-3]": {"hops_in_a_repeat": 6, "repeat_A": {"[-12-1-3]": 1.43, "normal to [-12-1-3]": 6.17}, "highest_hop": 8, "migration_barrier_eV": {"r²SCAN": 1.71, "PBEsol": 1.75, "RPBE": 1.59}}}], "result": {"in the perfect crystal": {"carried_in_r²SCAN_by": "O as an interstitial", "activation_energy_eV": {"r²SCAN": 1.13, "PBEsol": 1.04, "RPBE": 0.99}}, "along [-12-1-3]": {"carried_in_r²SCAN_by": "O as an interstitial", "activation_energy_eV": {"r²SCAN": 0.6, "PBEsol": 0.58, "RPBE": 0.56}}, "along the normal to [-12-1-3]": {"carried_in_r²SCAN_by": "O as an interstitial", "activation_energy_eV": {"r²SCAN": 1.71, "PBEsol": 1.75, "RPBE": 1.59}}, "segregation_energy_eV_negative_if_bound": {"r²SCAN": -2.06, "PBEsol": -2.21, "RPBE": -1.95}, "easiest_top_over_the_lowest_state_in_the_perfect_crystal_eV": {"r²SCAN": -1.46, "PBEsol": -1.62, "RPBE": -1.39}, "easiest_direction_less_the_perfect_crystal_eV": {"r²SCAN": -0.53, "PBEsol": -0.46, "RPBE": -0.43}, "agreement": "The methods agree on the sign. In r²SCAN, PBEsol and RPBE the activation energy is lower along the boundary. They span 0.10 eV, or 19% of the largest.", "with_the_segregation_energy_counted": {"about": "That difference plus the segregation energy is the change in the activation energy of the flux of O, while it's dilute and in equilibrium with the perfect crystal. A strongly bound one soon fills its sites, and then gains less.", "easiest_direction_less_the_perfect_crystal_eV": {"r²SCAN": -2.6, "PBEsol": -2.66, "RPBE": -2.37}, "agreement": "The methods agree on the sign. In r²SCAN, PBEsol and RPBE that flux has a lower activation energy along the boundary. They span 0.29 eV, or 11% of the largest."}, "log10_rates": {"about": "The common logarithm of (kT/h) exp(−E/kT), per second, with that activation energy as E. The prefactor is assumed, and entropies and correlation are left out, so it may be off by a few powers of ten.", "at_100_C": {"easiest direction": {"r²SCAN": 4.8, "PBEsol": 5.1, "RPBE": 5.3, "spread": 0.5}, "perfect crystal": {"r²SCAN": -2.4, "PBEsol": -1.2, "RPBE": -0.5, "spread": 1.9}}, "at_400_C": {"easiest direction": {"r²SCAN": 8.7, "PBEsol": 8.8, "RPBE": 9.0, "spread": 0.3}, "perfect crystal": {"r²SCAN": 4.7, "PBEsol": 5.4, "RPBE": 5.7, "spread": 1.0}}}}, "structures": {"of": "O as an interstitial, at the boundary, relaxed in r²SCAN", "cell_A": [[8.6692, 6.1701, 0.0], [-6.474, 6.1701, 0.0], [0.0, 0.0, 24.8674]], "boundary_at_z_A": 12.43, "symbols": "Ru Ru Ru Ru Ru Ru Ru Ru Ru Ru Ru Ru Ru Ru Ru Ru Ru Ru Ru Ru Ru Ru Ru Ru Ru Ru Ru Ru Ru Ru Ru Ru Ru Ru Ru Ru Ru Ru Ru Ru Ru Ru Ru Ru Ru Ru Ru Ru Ru Ru Ru Ru Ru Ru Ru Ru Ru Ru Ru Ru Ru Ru Ru Ru Ru Ru Ru Ru Ru Ru Ru Ru Ru Ru Ru Ru Ru Ru Ru Ru Ru Ru Ru Ru Ru Ru Ru Ru Ru Ru Ru Ru Ru Ru Ru Ru Ru Ru Ru Ru Ru Ru Ru Ru Ru Ru Ru Ru Ru Ru Ru Ru Ru Ru Ru Ru Ru Ru Ru Ru Ru Ru Ru Ru Ru Ru Ru Ru Ru Ru Ru Ru Ru Ru Ru Ru Ru Ru Ru Ru Ru Ru Ru Ru Ru Ru Ru Ru Ru Ru Ru Ru Ru Ru Ru Ru Ru Ru Ru Ru Ru Ru Ru Ru Ru Ru Ru Ru O", "lowest_form_A": [[4.06, 0.1, 0.57], [3.13, 2.56, 0.91], [-0.53, 4.72, 1.59], [0.55, 2.3, 1.69], [1.62, 5.29, 23.46], [2.69, 2.96, 23.52], [0.23, 3.25, 24.3], [1.37, 0.72, 24.65], [2.63, 6.27, 0.57], [1.7, 8.73, 0.91], [-1.96, 10.88, 1.59], [-0.88, 8.47, 1.69], [0.19, 11.46, 23.46], [1.26, 9.12, 23.52], [-1.19, 9.42, 24.3], [-0.06, 6.89, 24.65], [7.68, 6.27, 0.57], [6.75, 8.73, 0.91], [3.09, 10.88, 1.59], [4.17, 8.47, 1.69], [5.24, 11.46, 23.46], [6.31, 9.12, 23.52], [3.86, 9.42, 24.3], [4.99, 6.89, 24.65], [2.03, 4.41, 2.4], [2.35, 0.62, 2.51], [4.88, 0.36, 3.25], [3.8, 2.76, 3.47], [1.27, 2.46, 4.15], [0.18, 4.87, 4.25], [2.7, 4.58, 4.98], [3.06, 0.8, 5.13], [0.54, 0.51, 5.85], [-0.54, 2.94, 6.01], [1.99, 2.62, 6.72], [0.91, 5.04, 6.87], [3.43, 4.76, 7.61], [3.8, 0.98, 7.74], [1.27, 0.69, 8.47], [0.18, 3.1, 8.58], [2.72, 2.81, 9.27], [1.58, 5.19, 9.48], [-0.94, 4.91, 10.24], [4.5, 1.12, 10.32], [1.99, 0.88, 11.02], [0.93, 3.23, 11.05], [3.38, 2.89, 11.87], [2.19, 5.27, 12.22], [-0.4, 6.06, 13.02], [0.52, 3.57, 13.37], [4.18, 1.42, 14.06], [3.12, 3.82, 14.14], [1.61, 1.74, 14.86], [1.28, 5.51, 14.96], [-1.25, 5.8, 15.72], [-0.17, 3.41, 15.93], [2.36, 3.7, 16.61], [3.45, 1.3, 16.71], [0.92, 1.59, 17.45], [0.57, 5.36, 17.59], [3.08, 5.65, 18.31], [4.17, 3.24, 18.47], [1.63, 3.55, 19.18], [2.72, 1.13, 19.33], [0.19, 1.42, 20.08], [-0.18, 5.19, 20.2], [2.35, 5.49, 20.92], [3.44, 3.07, 21.04], [0.88, 3.37, 21.72], [2.02, 0.99, 21.98], [4.55, 1.27, 22.71], [-0.89, 5.06, 22.8], [0.6, 10.58, 2.4], [0.93, 6.79, 2.51], [3.46, 6.53, 3.26], [2.37, 8.93, 3.47], [-0.16, 8.64, 4.15], [-1.25, 11.04, 4.25], [1.28, 10.75, 4.99], [1.64, 6.98, 5.12], [-0.89, 6.68, 5.85], [-1.97, 9.11, 6.01], [0.56, 8.8, 6.72], [-0.52, 11.21, 6.87], [2.01, 10.92, 7.62], [2.37, 7.15, 7.75], [-0.16, 6.86, 8.45], [-1.25, 9.27, 8.57], [1.29, 8.98, 9.27], [0.17, 11.36, 9.51], [-2.36, 11.08, 10.22], [3.09, 7.37, 10.33], [0.53, 7.06, 11.02], [-0.55, 9.41, 11.05], [1.86, 9.17, 11.88], [0.8, 11.64, 12.22], [-1.74, 12.04, 13.05], [-0.84, 9.65, 13.35], [2.68, 7.74, 14.1], [1.67, 10.1, 14.16], [0.19, 7.9, 14.9], [-0.14, 11.7, 15.0], [-2.68, 11.98, 15.7], [-1.59, 9.57, 15.94], [0.93, 9.88, 16.62], [2.03, 7.47, 16.73], [-0.5, 7.76, 17.46], [-0.87, 11.53, 17.59], [1.66, 11.83, 18.31], [2.74, 9.4, 18.47], [0.21, 9.72, 19.18], [1.29, 7.3, 19.34], [-1.24, 7.58, 20.08], [-1.61, 11.36, 20.21], [0.92, 11.66, 20.92], [2.01, 9.24, 21.04], [-0.54, 9.54, 21.73], [0.59, 7.16, 21.97], [3.12, 7.44, 22.71], [-2.31, 11.23, 22.8], [5.65, 10.58, 2.4], [5.98, 6.79, 2.51], [8.51, 6.53, 3.26], [7.42, 8.93, 3.47], [4.89, 8.63, 4.16], [3.8, 11.04, 4.25], [6.32, 10.75, 4.99], [6.68, 6.98, 5.13], [4.16, 6.69, 5.85], [3.08, 9.11, 6.01], [5.61, 8.8, 6.73], [4.53, 11.22, 6.87], [7.05, 10.93, 7.62], [7.42, 7.15, 7.75], [4.89, 6.86, 8.47], [3.8, 9.26, 8.6], [6.35, 8.98, 9.28], [5.22, 11.36, 9.51], [2.68, 11.08, 10.25], [8.11, 7.28, 10.34], [5.64, 7.08, 11.01], [4.56, 9.44, 11.1], [7.03, 9.11, 11.86], [5.9, 11.65, 12.21], [3.18, 12.25, 13.01], [4.14, 9.81, 13.36], [7.78, 7.61, 14.04], [6.71, 10.04, 14.12], [5.25, 7.92, 14.85], [4.9, 11.71, 14.96], [2.38, 11.98, 15.73], [3.45, 9.57, 15.92], [5.97, 9.86, 16.6], [7.07, 7.47, 16.71], [4.55, 7.76, 17.44], [4.19, 11.54, 17.6], [6.71, 11.82, 18.31], [7.78, 9.41, 18.47], [5.26, 9.72, 19.18], [6.34, 7.3, 19.33], [3.81, 7.58, 20.08], [3.44, 11.36, 20.21], [5.97, 11.66, 20.92], [7.06, 9.24, 21.04], [4.51, 9.54, 21.72], [5.64, 7.16, 21.98], [8.17, 7.44, 22.71], [2.74, 11.23, 22.8], [3.22, 6.95, 12.35]], "top_of_the_easiest_route_A": [[4.06, 0.1, 0.57], [3.13, 2.56, 0.91], [-0.53, 4.72, 1.59], [0.55, 2.3, 1.69], [1.62, 5.29, 23.46], [2.69, 2.96, 23.52], [0.23, 3.25, 24.3], [1.37, 0.72, 24.65], [2.63, 6.27, 0.57], [1.7, 8.73, 0.91], [-1.96, 10.88, 1.59], [-0.88, 8.47, 1.69], [0.19, 11.46, 23.46], [1.26, 9.12, 23.52], [-1.19, 9.42, 24.3], [-0.06, 6.89, 24.65], [7.68, 6.27, 0.57], [6.75, 8.73, 0.91], [3.09, 10.88, 1.59], [4.17, 8.47, 1.69], [5.24, 11.46, 23.46], [6.31, 9.12, 23.52], [3.86, 9.42, 24.3], [4.99, 6.89, 24.65], [2.03, 4.41, 2.4], [2.36, 0.62, 2.51], [4.88, 0.36, 3.25], [3.8, 2.76, 3.47], [1.27, 2.47, 4.15], [0.18, 4.87, 4.24], [2.7, 4.58, 4.98], [3.06, 0.81, 5.13], [0.54, 0.52, 5.85], [-0.54, 2.94, 6.01], [1.99, 2.63, 6.73], [0.91, 5.05, 6.87], [3.44, 4.76, 7.61], [3.81, 0.98, 7.74], [1.28, 0.7, 8.46], [0.18, 3.11, 8.6], [2.73, 2.81, 9.27], [1.6, 5.18, 9.48], [-0.92, 4.92, 10.26], [4.5, 1.12, 10.33], [1.98, 0.9, 11.02], [0.94, 3.25, 11.08], [3.4, 2.9, 11.86], [2.26, 5.41, 12.15], [-0.49, 5.99, 13.03], [0.52, 3.58, 13.37], [4.16, 1.46, 14.05], [3.1, 3.88, 14.12], [1.6, 1.74, 14.85], [1.26, 5.52, 15.0], [-1.26, 5.8, 15.71], [-0.17, 3.4, 15.93], [2.36, 3.69, 16.6], [3.44, 1.3, 16.71], [0.92, 1.59, 17.44], [0.56, 5.36, 17.59], [3.09, 5.65, 18.32], [4.16, 3.23, 18.47], [1.63, 3.54, 19.18], [2.71, 1.13, 19.33], [0.19, 1.41, 20.08], [-0.18, 5.19, 20.21], [2.35, 5.48, 20.93], [3.43, 3.07, 21.04], [0.88, 3.37, 21.73], [2.02, 0.99, 21.98], [4.55, 1.27, 22.71], [-0.89, 5.06, 22.81], [0.6, 10.58, 2.4], [0.93, 6.79, 2.5], [3.46, 6.53, 3.25], [2.38, 8.93, 3.47], [-0.15, 8.64, 4.15], [-1.24, 11.04, 4.25], [1.28, 10.75, 4.98], [1.64, 6.98, 5.12], [-0.89, 6.69, 5.84], [-1.96, 9.11, 6.01], [0.56, 8.8, 6.71], [-0.52, 11.22, 6.87], [2.01, 10.94, 7.62], [2.38, 7.16, 7.73], [-0.16, 6.86, 8.45], [-1.25, 9.28, 8.58], [1.29, 9.0, 9.24], [0.17, 11.38, 9.52], [-2.36, 11.07, 10.22], [3.09, 7.3, 10.26], [0.52, 7.06, 10.98], [-0.52, 9.43, 11.08], [1.98, 9.19, 11.78], [0.84, 11.63, 12.21], [-1.82, 12.2, 13.04], [-0.89, 9.74, 13.37], [2.79, 7.62, 14.26], [1.65, 10.05, 14.13], [0.16, 7.92, 14.89], [-0.15, 11.71, 14.98], [-2.68, 11.96, 15.74], [-1.6, 9.57, 15.93], [0.93, 9.87, 16.61], [2.02, 7.46, 16.76], [-0.5, 7.76, 17.45], [-0.86, 11.53, 17.6], [1.66, 11.82, 18.31], [2.74, 9.41, 18.48], [0.21, 9.71, 19.18], [1.28, 7.3, 19.35], [-1.24, 7.58, 20.08], [-1.61, 11.36, 20.21], [0.92, 11.66, 20.92], [2.01, 9.24, 21.04], [-0.54, 9.54, 21.73], [0.59, 7.16, 21.98], [3.12, 7.44, 22.71], [-2.31, 11.23, 22.81], [5.65, 10.58, 2.4], [5.98, 6.79, 2.51], [8.51, 6.53, 3.25], [7.42, 8.93, 3.47], [4.89, 8.64, 4.15], [3.8, 11.04, 4.25], [6.33, 10.75, 4.99], [6.69, 6.98, 5.13], [4.16, 6.69, 5.85], [3.08, 9.11, 6.01], [5.61, 8.8, 6.72], [4.53, 11.22, 6.87], [7.06, 10.93, 7.62], [7.43, 7.16, 7.75], [4.9, 6.86, 8.45], [3.81, 9.28, 8.58], [6.36, 8.98, 9.27], [5.23, 11.37, 9.52], [2.7, 11.1, 10.24], [8.12, 7.3, 10.34], [5.59, 7.06, 11.05], [4.56, 9.41, 11.07], [7.02, 9.1, 11.85], [5.84, 11.62, 12.22], [3.2, 12.22, 13.01], [4.14, 9.78, 13.35], [7.8, 7.62, 14.03], [6.71, 10.03, 14.12], [5.25, 7.92, 14.87], [4.89, 11.71, 14.96], [2.37, 11.97, 15.71], [3.45, 9.58, 15.93], [5.98, 9.87, 16.61], [7.07, 7.47, 16.71], [4.55, 7.76, 17.46], [4.19, 11.54, 17.6], [6.71, 11.82, 18.31], [7.78, 9.4, 18.47], [5.25, 9.72, 19.18], [6.34, 7.3, 19.33], [3.81, 7.58, 20.08], [3.44, 11.36, 20.21], [5.97, 11.66, 20.92], [7.06, 9.24, 21.04], [4.5, 9.54, 21.73], [5.64, 7.16, 21.98], [8.17, 7.44, 22.71], [2.74, 11.23, 22.8], [1.81, 7.33, 12.59]]}, "run_times": ["search for forms and paths on the learned potential PET-MAD, 16 runs (96 to 169 atoms): 2 to 2,978 s each on 8 vCPUs (AMD EPYC, Intel Xeon).", "search for forms and paths on the learned potential PET-MAD (169 atoms): 5,045 s on 16 vCPUs (AMD EPYC).", "r²SCAN relaxations of forms, paths and saddles in the DFT code, 40 runs (168 to 169 atoms): 151 to 5,747 s each on 16 vCPUs (AMD EPYC, Intel Xeon).", "r²SCAN single point, with a search for lower electronic states, in the DFT code, 18 runs (97 to 169 atoms): 39 to 88 s each on one H100.", "PBEsol stresses of the perfect crystal, for its lattice, in the DFT code (2 atoms): 13 s on 16 vCPUs (AMD EPYC).", "PBEsol single point, with a search for lower electronic states, in the DFT code, 6 runs (168 to 169 atoms): 32 to 55 s each on one H100.", "RPBE stresses of the perfect crystal, for its lattice, in the DFT code (2 atoms): 13 s on 16 vCPUs (AMD EPYC).", "RPBE single point, with a search for lower electronic states, in the DFT code, 6 runs (168 to 169 atoms): 32 to 44 s each on one H100.", "r²SCAN relaxations of forms, paths and saddles in the DFT code, 4 runs (96 to 97 atoms): 68 to 627 s each on 8 vCPUs (AMD EPYC).", "r²SCAN single point, with a search for lower electronic states, in the DFT code, 2 runs (96 atoms): 357 s each on 16 vCPUs (AMD EPYC).", "PBEsol single point, with a search for lower electronic states, in the DFT code, 4 runs (96 to 97 atoms): 311 to 386 s each on 8 vCPUs (AMD EPYC).", "RPBE single point, with a search for lower electronic states, in the DFT code, 4 runs (96 to 97 atoms): 366 to 413 s each on 8 vCPUs (AMD EPYC).", "r²SCAN single point, with a search for lower electronic states, in the DFT code, 2 runs (97 atoms): 35 to 36 s each on one H200."]}